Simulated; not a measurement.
{"formula": "Pd6ScO8", "space_group": "Fm-3m", "property": "plasma frequency and Fermi velocity", "method": {"name": "r²SCAN", "program": "The DFT code and BoltzTraP2 26.3.1", "known_error": "In our tests on 28 metals, its plasma frequencies missed the measured ones by 13% in the median and were mostly too high, most of all in the magnets Fe and FeSn, at 1.7 and 2.6 times the measured."}, "notes": ["BoltzTraP2 interpolated the bands from 45 irreducible k-points. The sums over the Fermi surface are at 300 K, without spin–orbit coupling. The plasma frequency is Drude's, unscreened. All electrons are taken to have one mean free path λ, which isn't calculated. Correlations that make electrons heavier are left out."], "structure": {"cell": {"a": 9.475}, "sites": [["Pd", "24d", 0, 0.25, 0.25], ["Sc", "4a", 0, 0, 0], ["O", "32f", 0.1363, 0.1363, 0.1363]], "relaxed_in": "r²SCAN", "starting_structure": "a guess, made by putting other elements into another crystal's structure, and relaxing or resizing it with learned potentials"}, "values": {"plasma_frequency_eV": 1.46, "rms_fermi_velocity_1e5_m_per_s": 1.44, "resistivity_times_mean_free_path_1e-16_ohm_m2": 35.0}, "ground_state": {"method": "r²SCAN", "program": "dft", "energy_above_hull_meV_per_atom": 20, "magnetic_order": "none"}, "notes_on_the_results": {"notes": ["On their own k-mesh, these sums have 0.55 states per eV and atom at the Fermi level.", "The remaining notes are on the crystal's structure and ground state.", "The ground state's Fermi level lies about 0.2 eV below a gap of about 1.5 eV, with 1 hole between them for every 15 atoms."]}, "run_times": {"this_property": ["r²SCAN single point with band energies, 2 runs (15 atoms, 6×6×6 k-mesh): 12 s (bands at 20 k-points) and 16 s (bands at 45 k-points) on 4 vCPUs (AMD EPYC).", "r²SCAN single point with band energies (15 atoms, 6×6×6 k-mesh, bands at 320 k-points): 20 s on 16 vCPUs (AMD EPYC).", "BoltzTraP2, band interpolation and Boltzmann transport, 2 runs (15 atoms): 4 s (6 bands, 20 irreducible k-points) and 5 s (7 bands, 45 irreducible k-points) on 4 vCPUs (AMD EPYC).", "Together these used 7.8 vCPU-minutes."]}}